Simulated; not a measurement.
{"subject": "Diffusion of Nb in place of Al, with one Al vacancy, along the Σ5 (210)[001] symmetric tilt boundary of Al3Sc (L12)", "series": ["Vacancies, alone or with a guest, diffusing along the Σ5 (210)[001] symmetric tilt boundary of Al3Sc (L12), in which the moving element changes", "Diffusion of Nb in place of Al, with one Al vacancy, along grain boundaries of Al3Sc (L12), in which the boundary changes"], "method": "Plane-wave PAW r²SCAN, at a cutoff of 330 eV, with no spin–orbit coupling, zero-point energy, tunnelling or entropy. The periodic cell has 168 sites and one defect, 9.1 Å from its images. Its size is fixed, as are the atoms at its second boundary, 13.2 Å away. The perfect crystal's cell has 108 sites, and meshes that are about as dense. A learned potential proposed the defect's forms and the hops between them, some of several atoms at once, within about 4.5 Å of the boundary. An optimiser of ours then relaxed on r²SCAN's forces the forms that might be lowest, and the forms and saddles of the lowest routes, aiming at 0.03 eV/Å, on 3 k-points and with a Gaussian smearing of 0.25 eV. Those runs had no spin. It passed by those of the host's hops that the potential, corrected by the case's DFT results, put about 0.3 eV or more under their route's top. Hops in which atoms pass from site to site in a ring round the cell, or that take an antisite about half its width from the rest of the defect, were left out. Each relaxed hop was traced from end to end, in steps that move no atom by more than about 1 Å, so a short one may have no points but its ends and its top. No frequencies were calculated. Each energy is a single point on 18 k-points, with a search for lower electronic states, extrapolated from a smearing of 0.15 eV. There the program solves a few k-points and interpolates to the rest, and the search's trials take a coarser mesh. The other methods are such single points on r²SCAN's deciding structures, on 18 k-points, scaled to their own volume of Al3Sc: PBEsol (300 eV, lengths × 0.9961) and RPBE (300 eV, lengths × 1.0128). Lengths, charges and moments are r²SCAN's. A route is a chain of hops that carries Nb on without end, at least partly along the named direction, and its migration barrier is its highest point over that defect's lowest form. A guest and its vacancy or extra atom travel together, within about half the cell's width, so routes on which they part are left out. Of the host's atoms only Al was sent from site to site, so forms and routes with antisites weren't sought, though any that turned up count. They could raise or lower the barrier. Each migration barrier counts from the lowest state in its own cell, so where the boundary binds the mover it can have a higher one than the crystal and still carry more.", "known_errors": "In random cases without a gap, a second search, twice as hard and on another potential, changed the easiest direction's value by 0.03 eV on average (2% of the mean value), and by over 0.1 eV in 4 of 32, and the other direction's by 0.02 eV on average (1% of the mean value), and by over 0.1 eV in 3 of 32. In tests, mostly of metals' grain boundaries, a new search in a cell of about twice the area changed the easiest direction's value by 0.15 eV on average (8% of the mean value), and by over 0.1 eV in 7 of 12, and the other direction's by 0.13 eV on average (6% of the mean value), and by over 0.1 eV in 3 of 11. One ordered boundary or interface at 0 K isn't a real one, which is more disordered and has many routes. ", "lab_check": "Too few measurements could be compared to pass or fail our migration barriers in conducting compounds. The mean error of r²SCAN was 1.56 eV for 3 loosely measured activation energies of guests in films of TiN (205% of their size, with all of ours too high). Such measurements disagree widely, and a film may have open gaps between its grains.", "clean_boundary": {"method": "r²SCAN", "crystal": "L12", "sigma": 5, "disorientation_deg": 36.87, "energy_J_m2": 0.9, "excess_volume_A": 0.41, "work_of_separation_J_m2": 2.28, "roomiest_hole_radius_A": 2.34, "roomiest_hole_radius_in_the_bulk_A": 2.04, "repeat_in_coincidence_cells": 1, "found_by": "A search of 1,721 trials on interatomic potentials, ranked by the learned PET-MAD, varied the grains' slide, the boundary's number of atoms and its repeat, at the crystal's composition. r²SCAN relaxed the lowest candidates, and this is the lowest of those that ended soundly, or the simplest that ties with it. Another form lies within 3% of its energy."}, "in_the_perfect_crystal": [{"defect": "Nb in place of Al, with one Al vacancy", "searched": {"PET-MAD": {"starts": 30, "forms": 9, "paths": 21}, "r²SCAN": {"forms": 5, "paths": 3}}, "forms": [{"form": "A", "Nb": {"neighbours_A": {"Al": [2.83, 2.83, 2.83, 2.83, 2.83, 2.83, 2.84, 2.84], "Sc": [2.92, 2.92, 2.96, 2.96]}, "next_atom_beyond_those_A": 4.06, "Voronoi_volume_A3": 16.7, "from_the_nearest_Al_site_A": 0.01, "Bader_charge_e": -0.37}, "emptiest_Al_site_before_it_was_emptied": {"neighbours_A": {"Sc": [2.89, 2.89, 2.89, 2.89], "Al": [2.89, 2.89, 2.89, 2.89, 2.89, 2.89, 2.89, 2.89]}, "next_atom_beyond_those_A": 4.09, "Voronoi_volume_A3": 17.1}, "nearest_atom_to_that_site_now_A": 2.86, "Nb_to_that_A": 4.07, "over_the_lowest_form_eV": {"r²SCAN": 0.0}}, {"form": "B", "Nb": {"neighbours_A": {"Al": [2.8, 2.8, 2.83, 2.84, 2.87, 2.87, 2.89], "Sc": [2.93, 2.93, 2.97, 2.97]}, "next_atom_beyond_those_A": 3.93, "Voronoi_volume_A3": 18.5, "from_the_nearest_Al_site_A": 0.1, "Bader_charge_e": -0.32}, "emptiest_Al_site_before_it_was_emptied": {"neighbours_A": {"Sc": [2.89, 2.89, 2.89, 2.89], "Al": [2.89, 2.89, 2.89, 2.89, 2.89, 2.89, 2.89, 2.89]}, "next_atom_beyond_those_A": 4.09, "Voronoi_volume_A3": 17.1}, "nearest_atom_to_that_site_now_A": 2.8, "Nb_to_that_A": 2.8, "over_the_lowest_form_eV": {"r²SCAN": 0.54}}], "main_hops": [{"hop": 1, "between_forms": ["one that isn't listed", "B"], "atoms_that_move_A": [["Al", 2.83]], "Al_at_the_top": {"neighbours_A": {"Al": [2.51, 2.52, 2.92], "Sc": [2.79, 2.79], "Nb": [2.83]}, "next_atom_beyond_those_A": 3.46, "Voronoi_volume_A3": 21.5, "Bader_charge_e": -0.75}, "top_over_the_lowest_form_eV": {"r²SCAN": 1.3}}, {"hop": 2, "between_forms": ["B", "B"], "atoms_that_move_A": [["Nb", 2.7]], "Nb_at_the_top": {"neighbours_A": {"Al": [2.62, 2.62, 3.02, 3.02, 3.14, 3.15], "Sc": [2.75, 2.75]}, "next_atom_beyond_those_A": 3.74, "Voronoi_volume_A3": 21.4, "Bader_charge_e": -0.57}, "top_over_its_two_ends_eV": {"r²SCAN": [0.82, 0.82]}, "top_over_the_lowest_form_eV": {"r²SCAN": 1.36}}], "lowest_route_in_any_direction": {"hops_in_a_repeat": 6, "repeat_A": 4.09, "highest_hop": 2, "migration_barrier_eV": {"r²SCAN": 1.36, "PBEsol": 1.31, "RPBE": 1.34}}}], "at_the_boundary": [{"defect": "Nb in place of Al, with one Al vacancy", "searched": {"PET-MAD": {"starts": 131, "forms": 130, "paths": 450}, "r²SCAN": {"forms": 27, "paths": 9, "further_tops_looked_at": 17}}, "forms": [{"form": "A", "Nb": {"height_A": 2.81, "neighbours_A": {"Al": [2.73, 2.75, 2.78, 2.8, 2.83, 2.88, 2.88, 2.91], "Sc": [2.98, 2.99, 3.11, 3.14]}, "next_atom_beyond_those_A": 3.65, "Voronoi_volume_A3": 17.1, "from_the_nearest_Al_site_A": 0.11}, "emptiest_Al_site_before_it_was_emptied": {"height_A": 1.26, "neighbours_A": {"Al": [2.56, 2.69, 2.75, 2.77, 2.77, 3.07], "Sc": [2.85, 2.85, 2.96, 2.96]}, "next_atom_beyond_those_A": 3.89, "Voronoi_volume_A3": 17.1}, "nearest_atom_to_that_site_now_A": 2.33, "Nb_to_that_A": 5.58, "over_the_lowest_form_eV": {"r²SCAN": 0.0}}, {"form": "B", "Nb": {"height_A": 1.94, "neighbours_A": {"Al": [2.7, 2.72, 2.73, 2.79, 2.79, 2.8, 2.88, 2.89], "Sc": [2.98, 3.0, 3.18, 3.26]}, "next_atom_beyond_those_A": 4.0, "Voronoi_volume_A3": 16.9, "from_the_nearest_Al_site_A": 0.06}, "emptiest_Al_site_before_it_was_emptied": {"height_A": 1.26, "neighbours_A": {"Al": [2.56, 2.69, 2.75, 2.77, 2.77, 3.07], "Sc": [2.85, 2.85, 2.96, 2.96]}, "next_atom_beyond_those_A": 3.89, "Voronoi_volume_A3": 17.1}, "nearest_atom_to_that_site_now_A": 2.4, "Nb_to_that_A": 4.7, "over_the_lowest_form_eV": {"r²SCAN": 0.0}}, {"form": "C", "Nb": {"height_A": 2.78, "neighbours_A": {"Al": [2.75, 2.76, 2.77, 2.79, 2.84, 2.87, 2.88, 2.92], "Sc": [2.99, 3.01, 3.1, 3.12]}, "next_atom_beyond_those_A": 3.75, "Voronoi_volume_A3": 17.1, "from_the_nearest_Al_site_A": 0.1}, "emptiest_Al_site_before_it_was_emptied": {"height_A": 0.22, "neighbours_A": {"Al": [2.56, 2.6, 2.69, 2.76, 2.76, 2.86], "Sc": [3.07, 3.07, 3.31, 3.31]}, "next_atom_beyond_those_A": 3.94, "Voronoi_volume_A3": 18.8}, "nearest_atom_to_that_site_now_A": 2.09, "Nb_to_that_A": 4.94, "over_the_lowest_form_eV": {"r²SCAN": 0.07}}, {"form": "D", "Nb": {"height_A": 0.1, "neighbours_A": {"Al": [2.55, 2.58, 2.69, 2.72, 2.79, 2.81], "Sc": [2.99, 3.16]}, "next_atom_beyond_those_A": 3.25, "Voronoi_volume_A3": 18.4, "from_the_nearest_Al_site_A": 0.3}, "emptiest_Al_site_before_it_was_emptied": {"height_A": 0.22, "neighbours_A": {"Al": [2.56, 2.6, 2.69, 2.76, 2.76, 2.86], "Sc": [3.07, 3.07, 3.31, 3.31]}, "next_atom_beyond_those_A": 3.94, "Voronoi_volume_A3": 18.8}, "nearest_atom_to_that_site_now_A": 2.11, "Nb_to_that_A": 4.34, "over_the_lowest_form_eV": {"r²SCAN": 0.27}}, {"form": "E", "Nb": {"height_A": 1.98, "neighbours_A": {"Al": [2.7, 2.73, 2.76, 2.78, 2.82, 2.84, 2.89], "Sc": [2.93, 2.98, 3.17, 3.2]}, "next_atom_beyond_those_A": 3.93, "Voronoi_volume_A3": 18.2, "from_the_nearest_Al_site_A": 0.1}, "emptiest_Al_site_before_it_was_emptied": {"height_A": 1.26, "neighbours_A": {"Al": [2.56, 2.69, 2.75, 2.77, 2.77, 3.07], "Sc": [2.85, 2.85, 2.96, 2.96]}, "next_atom_beyond_those_A": 3.89, "Voronoi_volume_A3": 17.1}, "nearest_atom_to_that_site_now_A": 2.29, "Nb_to_that_A": 2.7, "over_the_lowest_form_eV": {"r²SCAN": 0.49}}, {"form": "F", "Nb": {"height_A": 1.88, "neighbours_A": {"Al": [2.65, 2.72, 2.72, 2.76, 2.79, 2.89, 2.9], "Sc": [2.99, 3.02, 3.16, 3.32]}, "next_atom_beyond_those_A": 4.02, "Voronoi_volume_A3": 18.4, "from_the_nearest_Al_site_A": 0.09}, "emptiest_Al_site_before_it_was_emptied": {"height_A": 0.22, "neighbours_A": {"Al": [2.56, 2.6, 2.69, 2.76, 2.76, 2.86], "Sc": [3.07, 3.07, 3.31, 3.31]}, "next_atom_beyond_those_A": 3.94, "Voronoi_volume_A3": 18.8}, "nearest_atom_to_that_site_now_A": 2.11, "Nb_to_that_A": 2.72, "over_the_lowest_form_eV": {"r²SCAN": 0.49}}, {"form": "G", "Nb": {"height_A": 0.27, "neighbours_A": {"Al": [2.59, 2.67, 2.7, 2.71, 2.8], "Sc": [3.15, 3.16, 3.22, 3.23]}, "next_atom_beyond_those_A": 3.76, "Voronoi_volume_A3": 20.6, "from_the_nearest_Al_site_A": 0.12}, "emptiest_Al_site_before_it_was_emptied": {"height_A": 1.26, "neighbours_A": {"Al": [2.56, 2.69, 2.75, 2.77, 2.77, 3.07], "Sc": [2.85, 2.85, 2.96, 2.96]}, "next_atom_beyond_those_A": 3.89, "Voronoi_volume_A3": 17.1}, "nearest_atom_to_that_site_now_A": 2.3, "Nb_to_that_A": 2.57, "over_the_lowest_form_eV": {"r²SCAN": 0.6}}, {"form": "H", "Nb": {"height_A": 0.87, "neighbours_A": {"Al": [2.61, 2.71, 2.83, 2.97, 3.0, 3.14, 3.26], "Sc": [2.99, 3.06]}, "next_atom_beyond_those_A": 3.36, "Voronoi_volume_A3": 20.7, "from_the_nearest_Al_site_A": 1.33}, "emptiest_Al_site_before_it_was_emptied": {"height_A": 1.93, "neighbours_A": {"Al": [2.76, 2.76, 2.77, 2.77, 2.89, 2.89, 2.98, 2.98], "Sc": [2.94, 2.95, 3.11, 3.24]}, "next_atom_beyond_those_A": 4.09, "Voronoi_volume_A3": 17.5}, "nearest_atom_to_that_site_now_A": 1.47, "Nb_to_that_A": 1.47, "over_the_lowest_form_eV": {"r²SCAN": 0.76}}, {"form": "I", "Nb": {"height_A": 1.21, "neighbours_A": {"Al": [2.6, 2.72, 2.76, 2.79, 2.81, 2.87], "Sc": [2.86, 2.89, 2.92, 2.94]}, "next_atom_beyond_those_A": 3.78, "Voronoi_volume_A3": 17.2, "from_the_nearest_Al_site_A": 0.08}, "emptiest_Al_site_before_it_was_emptied": {"height_A": 1.26, "neighbours_A": {"Al": [2.56, 2.69, 2.75, 2.77, 2.77, 3.07], "Sc": [2.85, 2.85, 2.96, 2.96]}, "next_atom_beyond_those_A": 3.89, "Voronoi_volume_A3": 17.1}, "nearest_atom_to_that_site_now_A": 2.4, "Nb_to_that_A": 4.1, "over_the_lowest_form_eV": {"r²SCAN": 0.95}}, {"form": "J", "Nb": {"height_A": 0.83, "neighbours_A": {"Al": [2.79, 2.81, 2.84, 2.93, 2.97, 3.02], "Sc": [2.91, 2.91, 2.98, 3.06]}, "next_atom_beyond_those_A": 3.53, "Voronoi_volume_A3": 20.0, "from_the_nearest_Al_site_A": 0.56}, "emptiest_Al_site_before_it_was_emptied": {"height_A": 0.22, "neighbours_A": {"Al": [2.56, 2.6, 2.69, 2.76, 2.76, 2.86], "Sc": [3.07, 3.07, 3.31, 3.31]}, "next_atom_beyond_those_A": 3.94, "Voronoi_volume_A3": 18.8}, "nearest_atom_to_that_site_now_A": 2.07, "Nb_to_that_A": 4.59, "host_atoms_well_off_their_sites": 1, "over_the_lowest_form_eV": {"r²SCAN": 1.16}}], "main_hops": [{"hop": 1, "between_forms": ["H", "F"], "atoms_that_move_A": [["Nb", 1.42]], "Nb_at_the_top": {"height_A": 1.29, "neighbours_A": {"Al": [2.64, 2.74, 2.76, 2.95, 3.06, 3.13], "Sc": [3.08, 3.15]}, "next_atom_beyond_those_A": 3.4, "Voronoi_volume_A3": 20.8}, "top_over_its_two_ends_eV": {"r²SCAN": [0.14, 0.4]}, "top_over_the_lowest_form_eV": {"r²SCAN": 0.89}}, {"hop": 2, "between_forms": ["G", "D"], "atoms_that_move_A": [["Al", 2.77], ["Al", 2.73]], "Al_at_the_top": {"height_A": 1.68, "neighbours_A": {"Al": [2.61, 2.62, 2.77, 2.9, 3.11], "Nb": [2.63], "Sc": [2.77, 3.05]}, "next_atom_beyond_those_A": 3.43, "Voronoi_volume_A3": 19.4}, "top_over_its_two_ends_eV": {"r²SCAN": [0.48, 0.81]}, "top_over_the_lowest_form_eV": {"r²SCAN": 1.08}}, {"hop": 3, "between_forms": ["E", "I"], "atoms_that_move_A": [["Nb", 2.76], ["Al", 2.67]], "Nb_at_the_top": {"height_A": 1.51, "neighbours_A": {"Al": [2.59, 2.63, 2.78, 2.82, 2.89, 3.01], "Sc": [2.9, 3.01]}, "next_atom_beyond_those_A": 3.4, "Voronoi_volume_A3": 19.4, "moment_muB": 0.61}, "top_over_its_two_ends_eV": {"r²SCAN": [1.02, 0.56]}, "top_over_the_lowest_form_eV": {"r²SCAN": 1.52}}, {"hop": 4, "between_forms": ["J", "I"], "atoms_that_move_A": [["Al", 2.21], ["Al", 2.13]], "Al_at_the_top": {"height_A": 0.36, "neighbours_A": {"Al": [2.5, 2.65, 2.69, 2.86, 3.03, 3.2], "Nb": [2.75], "Sc": [2.76, 2.79, 2.83]}, "next_atom_beyond_those_A": 3.8, "Voronoi_volume_A3": 16.7}, "top_over_its_two_ends_eV": {"r²SCAN": [0.47, 0.68]}, "top_over_the_lowest_form_eV": {"r²SCAN": 1.63}}], "lowest_route_along_[001]": {"hops_in_a_repeat": 10, "repeat_A": {"[001]": 4.09, "[1-20]": 0.0}, "highest_hop": 2, "migration_barrier_eV": {"r²SCAN": 1.08, "PBEsol": 0.85, "RPBE": 0.87}}, "lowest_route_along_[1-20]": {"hops_in_a_repeat": 24, "repeat_A": {"[001]": 0.0, "[1-20]": 9.14}, "highest_hop": 4, "migration_barrier_eV": {"r²SCAN": 1.63, "PBEsol": 1.28, "RPBE": 1.4}}}], "result": {"in the perfect crystal": {"migration_barrier_eV": {"r²SCAN": 1.36, "PBEsol": 1.31, "RPBE": 1.34}}, "along [001]": {"migration_barrier_eV": {"r²SCAN": 1.08, "PBEsol": 0.85, "RPBE": 0.87}}, "along [1-20]": {"migration_barrier_eV": {"r²SCAN": 1.63, "PBEsol": 1.28, "RPBE": 1.4}}, "segregation_energy_eV_negative_if_bound": {"r²SCAN": -1.33, "PBEsol": -1.31, "RPBE": -1.15}, "easiest_top_over_the_lowest_state_in_the_perfect_crystal_eV": {"r²SCAN": -0.25, "PBEsol": -0.46, "RPBE": -0.27}, "easiest_direction_less_the_perfect_crystal_eV": {"r²SCAN": -0.28, "PBEsol": -0.46, "RPBE": -0.47}, "agreement": "The methods agree on the sign. In r²SCAN, PBEsol and RPBE the migration barrier is lower along the boundary. They span 0.19 eV, or 40% of the largest.", "with_the_segregation_energy_counted": {"about": "That difference plus the segregation energy is the change in the activation energy of the flux that this defect carries, while it's dilute and in equilibrium with the perfect crystal. A strongly bound one soon fills its sites, and then gains less. Another defect may carry more.", "easiest_direction_less_the_perfect_crystal_eV": {"r²SCAN": -1.61, "PBEsol": -1.77, "RPBE": -1.61}, "agreement": "The methods agree on the sign. In r²SCAN, PBEsol and RPBE that flux has a lower activation energy along the boundary. They span 0.16 eV, or 9% of the largest."}, "log10_rates": {"about": "The common logarithm of (kT/h) exp(−E/kT), per second, with that migration barrier as E. The prefactor is assumed, and entropies and correlation are left out, so it may be off by a few powers of ten. It's for a defect that is already there.", "at_100_C": {"easiest direction": {"r²SCAN": -1.7, "PBEsol": 1.4, "RPBE": 1.1, "spread": 3.1}, "perfect crystal": {"r²SCAN": -5.5, "PBEsol": -4.8, "RPBE": -5.2, "spread": 0.7}}, "at_400_C": {"easiest direction": {"r²SCAN": 5.1, "PBEsol": 6.8, "RPBE": 6.6, "spread": 1.7}, "perfect crystal": {"r²SCAN": 3.0, "PBEsol": 3.3, "RPBE": 3.1, "spread": 0.3}}}}, "structures": {"of": "Nb in place of Al, with one Al vacancy, at the boundary, relaxed in r²SCAN", "cell_A": [[12.2598, 0.0, 0.0], [0.0, 9.1379, 0.0], [0.0, 0.0, 26.415]], "boundary_at_z_A": 13.21, "symbols": "Sc Sc Sc Sc Sc Sc Al Al Al Al Al Al Al Al Al Al Al Al Al Al Al Al Al Al Sc Sc Sc Sc Sc Sc Sc Sc Sc Sc Sc Sc Sc Sc Sc Sc Sc Sc Sc Sc Sc Sc Sc Sc Sc Sc Sc Sc Sc Sc Sc Sc Sc Sc Sc Sc Al Al Al Al Al Al Al Al Al Al Al Al Al Al Al Al Al Al Al Al Al Al Al Al Al Al Al Al Al Al Al Al Al Al Al Al Al Al Al Al Al Al Al Al Al Al Al Al Al Al Al Al Al Al Al Al Al Al Al Al Al Al Al Al Al Al Al Al Al Al Al Al Al Al Al Al Al Al Al Al Al Al Al Al Al Al Al Al Al Al Al Al Al Al Al Al Al Al Al Al Al Al Al Al Al Al Nb", "lowest_form_A": [[0.0, 8.48, 0.87], [0.0, 3.91, 25.54], [4.09, 8.48, 0.87], [4.09, 3.91, 25.54], [8.17, 8.48, 0.87], [8.17, 3.91, 25.54], [2.04, 1.54, 0.22], [2.04, 4.02, 1.26], [0.0, 2.27, 1.93], [0.0, 6.84, 24.49], [2.04, 8.59, 25.15], [2.04, 6.11, 26.2], [6.13, 1.54, 0.22], [6.13, 4.02, 1.26], [4.09, 2.27, 1.93], [4.09, 6.84, 24.49], [6.13, 8.59, 25.15], [6.13, 6.11, 26.2], [10.22, 1.54, 0.22], [10.22, 4.02, 1.26], [8.17, 2.27, 1.93], [8.17, 6.84, 24.49], [10.22, 8.59, 25.15], [10.22, 6.11, 26.2], [0.0, 5.02, 2.99], [0.0, 1.38, 4.77], [0.0, 6.85, 6.62], [-0.04, 3.15, 8.44], [0.0, 8.66, 10.31], [-0.03, 5.3, 12.39], [-0.01, 0.68, 14.08], [0.0, 4.15, 16.13], [0.0, 7.79, 17.92], [0.0, 2.31, 19.8], [0.0, 5.97, 21.65], [0.0, 0.46, 23.43], [4.09, 5.02, 2.99], [4.09, 1.38, 4.77], [4.09, 6.86, 6.63], [4.13, 3.15, 8.45], [4.12, 8.65, 10.39], [4.1, 5.25, 12.37], [4.09, 0.71, 14.07], [4.09, 4.15, 16.13], [4.1, 7.79, 17.92], [4.08, 2.31, 19.79], [4.08, 5.97, 21.65], [4.09, 0.46, 23.43], [8.17, 5.02, 2.98], [8.17, 1.38, 4.76], [8.16, 6.86, 6.62], [8.17, 3.17, 8.49], [8.14, 8.65, 10.36], [8.18, 5.2, 12.31], [8.18, 0.75, 14.06], [8.17, 4.15, 16.16], [8.17, 7.78, 17.92], [8.17, 2.31, 19.79], [8.17, 5.97, 21.65], [8.17, 0.46, 23.43], [2.04, 6.92, 2.26], [2.04, 0.46, 2.87], [0.0, 7.79, 3.84], [2.04, 3.19, 3.89], [2.04, 5.92, 4.84], [2.05, 8.67, 5.67], [0.01, 4.11, 5.72], [2.05, 2.27, 6.62], [0.01, 0.43, 7.54], [2.04, 5.0, 7.66], [2.05, 7.78, 8.44], [2.06, 1.38, 9.35], [0.05, 5.85, 9.42], [2.04, 6.69, 10.93], [-0.01, 2.36, 11.29], [2.06, 0.7, 11.94], [2.02, 3.12, 13.0], [2.06, 7.67, 13.35], [2.05, 5.23, 14.47], [-0.01, 6.92, 15.1], [2.05, 2.25, 15.43], [2.05, 8.71, 16.02], [0.0, 1.38, 17.02], [2.05, 5.97, 17.07], [2.05, 3.24, 17.99], [2.05, 0.48, 18.83], [0.0, 5.05, 18.89], [2.05, 6.88, 19.79], [-0.0, 8.7, 20.69], [2.04, 4.14, 20.75], [2.04, 1.38, 21.59], [2.04, 7.78, 22.52], [0.0, 3.24, 22.58], [2.04, 5.04, 23.54], [2.04, 2.36, 24.16], [6.13, 6.92, 2.26], [6.13, 0.46, 2.87], [4.08, 7.79, 3.84], [6.13, 3.19, 3.9], [6.13, 5.93, 4.83], [6.13, 8.68, 5.67], [4.08, 4.11, 5.73], [6.14, 2.25, 6.64], [4.08, 0.43, 7.56], [6.13, 5.03, 7.59], [6.13, 7.8, 8.46], [6.14, 1.36, 9.46], [4.03, 5.85, 9.43], [6.12, 4.08, 10.36], [6.12, 6.69, 10.92], [4.09, 2.33, 11.3], [6.11, 2.95, 12.99], [6.15, 7.76, 13.26], [6.15, 5.2, 14.39], [4.13, 6.92, 15.06], [6.13, 2.24, 15.45], [6.14, 8.71, 16.0], [4.09, 1.38, 17.01], [6.13, 5.98, 17.04], [6.13, 3.25, 17.99], [6.13, 0.48, 18.83], [4.08, 5.06, 18.88], [6.13, 6.88, 19.78], [4.09, 8.7, 20.69], [6.13, 4.14, 20.75], [6.13, 1.37, 21.59], [6.13, 7.78, 22.52], [4.09, 3.24, 22.57], [6.13, 5.04, 23.54], [6.13, 2.36, 24.15], [10.22, 6.92, 2.26], [10.22, 0.46, 2.87], [8.17, 7.79, 3.84], [10.22, 3.19, 3.89], [10.22, 5.92, 4.83], [10.21, 8.68, 5.67], [8.17, 4.1, 5.73], [10.2, 2.27, 6.62], [8.16, 0.44, 7.56], [10.21, 5.03, 7.58], [10.22, 7.77, 8.42], [10.2, 1.34, 9.36], [8.18, 5.91, 9.38], [10.2, 4.08, 10.36], [10.22, 6.74, 10.92], [8.14, 2.28, 11.32], [10.21, 0.65, 11.96], [10.22, 3.08, 13.02], [10.19, 7.65, 13.36], [10.19, 5.19, 14.46], [8.14, 6.91, 15.08], [10.21, 2.24, 15.47], [10.2, 8.71, 16.04], [8.17, 1.37, 17.02], [10.21, 5.97, 17.07], [10.22, 3.25, 18.0], [10.22, 0.48, 18.83], [8.17, 5.06, 18.89], [10.22, 6.88, 19.79], [8.17, 8.7, 20.69], [10.22, 4.14, 20.75], [10.22, 1.38, 21.59], [10.22, 7.78, 22.52], [8.17, 3.24, 22.58], [10.21, 5.04, 23.54], [10.22, 2.36, 24.15], [2.03, 4.01, 10.4]], "top_of_the_easiest_route_A": [[0.0, 8.48, 0.87], [0.0, 3.91, 25.54], [4.09, 8.48, 0.87], [4.09, 3.91, 25.54], [8.17, 8.48, 0.87], [8.17, 3.91, 25.54], [2.04, 1.54, 0.22], [2.04, 4.02, 1.26], [0.0, 2.27, 1.93], [0.0, 6.84, 24.49], [2.04, 8.59, 25.15], [2.04, 6.11, 26.2], [6.13, 1.54, 0.22], [6.13, 4.02, 1.26], [4.09, 2.27, 1.93], [4.09, 6.84, 24.49], [6.13, 8.59, 25.15], [6.13, 6.11, 26.2], [10.22, 1.54, 0.22], [10.22, 4.02, 1.26], [8.17, 2.27, 1.93], [8.17, 6.84, 24.49], [10.22, 8.59, 25.15], [10.22, 6.11, 26.2], [-0.0, 5.02, 2.99], [-0.01, 1.38, 4.76], [-0.01, 6.84, 6.64], [0.01, 3.16, 8.5], [-0.06, 8.62, 10.35], [0.09, 5.7, 12.4], [0.06, 0.58, 14.2], [0.04, 4.16, 16.06], [-0.02, 7.8, 17.93], [-0.01, 2.32, 19.8], [-0.01, 5.97, 21.65], [-0.0, 0.47, 23.44], [4.09, 5.02, 2.98], [4.09, 1.38, 4.76], [4.09, 6.86, 6.61], [4.08, 3.18, 8.42], [4.04, 8.71, 10.29], [4.07, 5.53, 12.38], [4.08, 0.7, 14.15], [4.03, 4.12, 16.03], [4.08, 7.8, 17.97], [4.08, 2.32, 19.82], [4.08, 5.97, 21.65], [4.09, 0.47, 23.44], [8.18, 5.03, 2.99], [8.18, 1.38, 4.77], [8.18, 6.86, 6.61], [8.2, 3.21, 8.53], [8.25, 8.74, 10.45], [8.04, 5.32, 12.34], [8.1, 0.62, 14.09], [8.17, 4.16, 16.12], [8.18, 7.8, 17.91], [8.18, 2.32, 19.78], [8.17, 5.97, 21.64], [8.17, 0.46, 23.44], [2.04, 6.92, 2.26], [2.04, 0.46, 2.87], [0.0, 7.79, 3.84], [2.04, 3.2, 3.89], [2.04, 5.92, 4.83], [2.04, 8.68, 5.66], [-0.0, 4.1, 5.73], [2.03, 2.28, 6.61], [-0.03, 0.44, 7.55], [2.04, 5.02, 7.59], [2.03, 7.81, 8.39], [2.05, 1.31, 9.23], [-0.0, 5.85, 9.43], [2.03, 4.11, 10.5], [2.07, 6.81, 10.85], [0.89, 1.8, 11.52], [2.07, 7.87, 13.23], [2.04, 5.41, 14.42], [-0.05, 6.94, 15.1], [2.02, 2.18, 15.5], [2.05, 8.69, 16.08], [-0.05, 1.4, 17.03], [2.04, 5.99, 17.07], [2.04, 3.24, 17.99], [2.03, 0.49, 18.86], [-0.01, 5.06, 18.86], [2.03, 6.88, 19.8], [-0.01, 8.7, 20.7], [2.04, 4.14, 20.74], [2.03, 1.38, 21.59], [2.04, 7.78, 22.53], [-0.01, 3.24, 22.58], [2.04, 5.04, 23.55], [2.04, 2.36, 24.16], [6.13, 6.92, 2.26], [6.13, 0.46, 2.87], [4.08, 7.8, 3.84], [6.14, 3.2, 3.89], [6.14, 5.93, 4.83], [6.14, 8.69, 5.67], [4.09, 4.11, 5.71], [6.15, 2.28, 6.64], [4.1, 0.45, 7.51], [6.14, 5.02, 7.57], [6.16, 7.82, 8.42], [6.14, 1.4, 9.38], [4.1, 5.92, 9.36], [6.07, 4.14, 10.36], [6.11, 6.86, 10.92], [3.94, 2.29, 11.19], [6.07, 0.68, 11.98], [5.66, 3.14, 13.08], [6.14, 7.68, 13.38], [6.12, 5.25, 14.47], [4.09, 6.99, 15.13], [6.13, 2.22, 15.48], [6.12, 8.69, 16.06], [4.08, 1.38, 17.08], [6.11, 5.97, 17.07], [6.11, 3.25, 17.99], [6.13, 0.49, 18.83], [4.08, 5.05, 18.86], [6.13, 6.88, 19.79], [4.08, 8.7, 20.71], [6.13, 4.14, 20.74], [6.14, 1.38, 21.59], [6.13, 7.78, 22.52], [4.09, 3.24, 22.58], [6.13, 5.04, 23.54], [6.13, 2.36, 24.16], [10.22, 6.92, 2.26], [10.22, 0.46, 2.87], [8.18, 7.79, 3.84], [10.21, 3.2, 3.9], [10.22, 5.92, 4.84], [10.21, 8.69, 5.69], [8.18, 4.11, 5.74], [10.22, 2.29, 6.65], [8.19, 0.47, 7.58], [10.22, 5.02, 7.62], [10.19, 7.79, 8.45], [10.23, 1.38, 9.4], [8.13, 5.95, 9.39], [10.37, 3.94, 10.72], [10.16, 6.64, 10.91], [8.08, 2.4, 11.39], [10.39, 1.17, 12.15], [11.91, 3.2, 13.35], [10.19, 7.78, 13.23], [10.21, 5.08, 14.29], [8.21, 6.9, 15.07], [10.2, 2.31, 15.2], [10.2, 8.75, 16.03], [8.2, 1.4, 16.99], [10.22, 5.97, 16.99], [10.22, 3.23, 17.93], [10.21, 0.48, 18.84], [8.18, 5.06, 18.86], [10.21, 6.88, 19.77], [8.18, 8.71, 20.69], [10.21, 4.14, 20.73], [10.21, 1.38, 21.59], [10.21, 7.78, 22.52], [8.17, 3.24, 22.57], [10.21, 5.04, 23.54], [10.21, 2.37, 24.16], [2.4, 3.19, 13.17]]}, "run_times": ["search for forms and paths on the learned potential PET-MAD (167 atoms): 2,408 s on 16 vCPUs (Intel Xeon).", "r²SCAN relaxations of forms, paths and saddles in the DFT code, 13 runs (167 atoms): 10 to 111 s each on one H100.", "force constants on the learned potential PET-MAD, from which DFT's optimiser starts, 11 runs (167 atoms): 39 to 429 s each on 8 vCPUs (AMD EPYC, Intel Xeon).", "search for forms and paths on the learned potential PET-MAD, 11 runs (107 to 167 atoms): 3 to 686 s each on 8 vCPUs (AMD EPYC, Intel Xeon).", "r²SCAN single point, with a search for lower electronic states, in the DFT code, 21 runs (167 atoms): 28 to 43 s each on one H100.", "PBEsol stresses of the perfect crystal, for its lattice, in the DFT code (4 atoms): 5 s on 16 vCPUs (AMD EPYC).", "PBEsol single point, with a search for lower electronic states, in the DFT code, 12 runs (167 atoms): 18 to 29 s each on one H100.", "RPBE stresses of the perfect crystal, for its lattice, in the DFT code (4 atoms): 5 s on 16 vCPUs (AMD EPYC).", "RPBE single point, with a search for lower electronic states, in the DFT code, 12 runs (167 atoms): 19 to 33 s each on one H100.", "r²SCAN single point, with a search for lower electronic states, in the DFT code (168 atoms): 498 s on 16 vCPUs (AMD EPYC).", "PBEsol single point, with a search for lower electronic states, in the DFT code (168 atoms): 15 s on one H200.", "RPBE single point, with a search for lower electronic states, in the DFT code (168 atoms): 15 s on one H200.", "r²SCAN relaxations of forms, paths and saddles in the DFT code, 6 runs (107 atoms): 107 to 504 s each on 8 vCPUs (AMD EPYC 9755).", "r²SCAN single point, with a search for lower electronic states, in the DFT code, 5 runs (107 to 108 atoms): 149 to 346 s each on 8 vCPUs (AMD EPYC, AMD EPYC 9755).", "PBEsol single point, with a search for lower electronic states, in the DFT code, 4 runs (107 to 108 atoms): 85 to 127 s each on 8 vCPUs (AMD EPYC, AMD EPYC 9755).", "RPBE single point, with a search for lower electronic states, in the DFT code, 4 runs (107 to 108 atoms): 95 to 150 s each on 8 vCPUs (AMD EPYC, AMD EPYC 9755)."]}